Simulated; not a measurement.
{"material": "Pnma P₂O₅(100) on F-43m BeTe(110)", "family": "junctions of semiconductors and insulators", "design": {"substrate": "BeTe", "film": "P2O5", "fit": 1}, "method": "One abrupt interface between two stoichiometric slabs in vacuum, at 0 K, with the film strained to the substrate. Indices are on the axes of each space group's standard setting. Each crystal was relaxed beforehand in r²SCAN+rVV10 in VASP. The learned potential PET-MAD ranked its faces and endings, and with D3 chose the arrangement, and but for magnetic metals and some other magnets set the film's thinning and inner displacements and each slab's far face, which DFT holds as they are. r²SCAN+rVV10 in our DFT code (PAW, 480 eV, dipole correction) relaxed up to 6 Å on each side of the interface, and the same atoms of each slab alone, for up to three pairs of endings. The values are those of the pair with the highest work of separation less the cost of its two cuts, which is the potential's less what the bare slabs gain in DFT. Band edges are those of the unstrained bulk crystals in HSE06, plus any spin–orbit shift from r²SCAN in VASP, lined up by the atoms' potentials in each slab's middle, and followed to the interface along any field there.", "check_against_measurements": {"summary": "The valence offsets were compared with published measurements on 103 pairs, whatever face was measured, and the conduction offsets on 40, many of them derived from measured gaps. They were 0.91 and 0.93 eV off (root mean square). Half of the valence offsets were within 0.38 eV, but 19 missed by over 1 eV, and the worst by 3.9 eV. Sorted afterwards, those with a face that is said to be made neutral by a partly filled plane, or with a warning of a field, did no better than predicting no change, and those with a gap of over 6 eV were about 1.2 eV off. The work and the dipole are unchecked. About a fifth of the library was added after this comparison: most of its magnets, ordered alloys and semimetals, every crystal of over 24 atoms, and those with Pr, Nd or a noble gas.", "properties": {"valence offset": {"bar": "missed, with a mean error in a change of 0.92 eV, against a bar of 0.35 and 1.76 for predicting no change", "least_change_taken_as_resolved": "0.95 eV"}, "conduction offset": {"bar": "missed, with a mean error in a change of 0.70 eV, against a bar of 0.35 and 1.42 for predicting no change", "least_change_taken_as_resolved": "0.95 eV"}}}, "known_limit": "Our DFT code often warns that a k-mesh, which is shifted off Γ, lacks the crystal's symmetry. For 107 bulk crystals with that warning, the HSE06 gaps were within 0.1 eV of VASP's. Its effect on the slabs is untested.", "warnings": ["Only those faces of P₂O₅ that have small cells were tried, so it may have one of lower energy.", "Nothing tests how far the two crystals would react in time, or whether this interface could be grown. Other faces, endings or oxygen contents can give very different values."], "substrate": {"formula": "BeTe", "space_group": "F-43m", "lattice_lengths_A": [5.645, 5.645, 5.645], "face": "(110)", "cells_in_the_ending": 1, "outer_planes_before_relaxing": "BeTe, BeTe at 2.0 Å", "on_the_relaxed_bare_face": "each element's outermost atom lies at a depth of 0.0 Å for Te and 0.6 Å for Be", "hse06_gap_eV": 2.38, "r2scan_rvv10_gap_without_spin_orbit_coupling_eV": 2.3, "spin_orbit_coupling_included": true, "bare_ionisation_energy_eV": 5.41, "bare_electron_affinity_eV": 3.03}, "film": {"formula": "P2O5", "space_group": "Pnma", "lattice_lengths_A": [9.046, 4.888, 7.095], "face": "(100)", "cells_in_the_ending": 1, "outer_planes_before_relaxing": "O, P at 1.4 Å, O₃ at 1.7 Å, PO at 2.6 Å", "on_the_relaxed_bare_face": "each element's outermost atom lies at a depth of 0.0 Å for O and 1.3 Å for P", "note": "The lattice lengths are the unstrained crystal's, and the bare levels the strained film's.", "hse06_gap_eV": 7.61, "r2scan_rvv10_gap_without_spin_orbit_coupling_eV": 6.35, "spin_orbit_coupling_included": false, "bare_ionisation_energy_eV": 10.85, "bare_electron_affinity_eV": 3.24}, "fit": "2 cells of P₂O₅(100) on 3 of BeTe(110), with [001] along [1-1-2], in 67.6 Å² and 172 atoms; the film is strained by +0.0% and −2.5% in the plane and +0.9% along its normal", "values": {"valence_offset_eV": -6.07, "conduction_offset_eV": -0.84, "work_of_separation_J_per_m2": 0.22, "shortest_distance_across_A": 1.7, "interface_dipole_eV": -0.63, "alignment": "staggered (type II), with the lower conduction edge in P₂O₅ and the higher valence edge in BeTe"}, "standard_errors": {}, "definitions": {"valence_offset_eV": "The film's valence edge less the substrate's.", "conduction_offset_eV": "The film's conduction edge less the substrate's.", "work_of_separation_J_per_m2": "The energy to part the interface into two relaxed slabs, with the film still strained.", "shortest_distance_across_A": "The shortest distance between an atom of the substrate and one of the film.", "interface_dipole_eV": "How far joining raises the film's levels against the substrate's, from where a common vacuum level puts them."}, "search": ["the learned potential PET-MAD, with D3's dispersion, relaxed 32 placings, and has a work of separation of 0.46 J/m² for this one", "BeTe ends, before relaxing and in one cell of its face, in BeTe, BeTe at 2.0 Å", "P₂O₅ ends, before relaxing and in one cell of its face, in O, P at 1.4 Å, O₃ at 1.7 Å, PO at 2.6 Å"], "other_endings": [], "bonding": "shortest distance across 1.70 Å (O–Be, the film's atom first); contacts within 1.17 times their covalent radii and 0.7 Å of both atoms' shortest: O–Be 1.5 per nm² at 1.70 Å", "structure": {"cell_A": [[3.992, 5.645, 0.0], [-7.983, 5.645, 0.0], [0.0, 0.0, 53.76]], "symbols": "Be Te Be Te Be Te Be Te Be Te Be Te Be Te Be Te Be Te Be Te Be Te Be Te Be Te Be Te Be Te Be Te Be Te Be Te Be Te Be Te Be Te Be Te Be Te Be Te Be Te Be Te Be Te Be Te Be Te Be Te O P O O O O P P O O O O P O O P O O O O P P O O O O P O O P O O O O P P O O O O P O O P O O O O P P O O O O P O O P O O O O P P O O O O P O O P O O O O P P O O O O P O O P O O O O P P O O O O P O O P O O O O P P O O O O P O", "substrate_atoms": 60, "positions_from_the_learned_potential_A": [[-1.99, 8.06, 7.99], [-3.99, 6.95, 7.35], [-3.99, 5.66, 9.43], [-5.98, 4.24, 9.52], [-1.99, 8.46, 11.51], [-3.99, 7.04, 11.48], [-3.99, 5.64, 13.48], [-5.99, 4.23, 13.48], [-2.0, 8.47, 15.47], [-3.99, 7.06, 15.47], [-3.99, 5.64, 17.47], [-5.99, 4.23, 17.47], [-2.0, 8.47, 19.47], [-3.99, 7.06, 19.47], [-3.98, 5.64, 21.45], [-5.97, 4.23, 21.44], [-1.94, 8.47, 23.49], [-3.97, 7.09, 23.4], [-3.93, 5.29, 24.94], [-5.95, 4.22, 25.47], [-5.98, 8.06, 7.99], [0.01, 1.3, 7.35], [0.0, 0.01, 9.43], [2.0, 4.24, 9.52], [-5.99, 8.46, 11.51], [0.0, 1.4, 11.48], [0.0, 0.0, 13.48], [2.0, 4.23, 13.48], [-5.99, 8.47, 15.47], [0.0, 1.41, 15.47], [-7.98, 5.64, 17.47], [2.0, 4.23, 17.47], [-5.99, 8.47, 19.47], [-0.0, 1.41, 19.47], [-3.99, 11.27, 21.45], [1.99, 4.22, 21.44], [1.99, 2.81, 23.46], [-0.02, 1.42, 23.41], [-4.02, 10.87, 24.9], [1.99, 4.09, 25.47], [-1.99, 2.41, 7.99], [0.01, 6.95, 7.35], [0.0, 5.66, 9.43], [-1.99, 4.24, 9.52], [-1.99, 2.81, 11.51], [0.0, 7.04, 11.48], [-0.0, 5.64, 13.48], [-2.0, 4.23, 13.48], [-2.0, 2.82, 15.47], [0.0, 7.06, 15.47], [0.0, 5.64, 17.47], [-2.0, 4.23, 17.47], [-2.0, 2.82, 19.47], [0.0, 7.06, 19.47], [-0.02, 5.64, 21.51], [-2.01, 4.21, 21.45], [-2.06, 2.8, 23.5], [-0.02, 6.97, 23.55], [-0.03, 5.43, 25.6], [-2.04, 4.05, 25.55], [1.41, 3.44, 46.41], [1.04, 2.89, 45.13], [-0.52, 2.8, 44.86], [-6.5, 7.04, 44.87], [2.97, 5.62, 44.62], [1.55, 3.62, 43.82], [-5.53, 6.31, 43.87], [2.44, 4.88, 43.5], [-6.41, 5.07, 43.46], [-4.96, 7.11, 42.81], [-2.51, 8.46, 42.5], [-4.5, 9.86, 42.5], [-2.96, 9.93, 42.21], [0.05, 1.51, 41.91], [-6.63, 4.75, 40.87], [0.36, 1.93, 40.55], [-0.08, 3.39, 40.2], [-6.09, 7.62, 40.23], [2.32, 4.73, 40.02], [-0.22, 1.11, 39.34], [-5.09, 6.93, 39.23], [2.89, 5.51, 38.96], [-4.21, 8.17, 38.84], [-5.66, 6.15, 38.15], [-2.11, 9.02, 37.96], [-4.08, 10.44, 37.99], [-3.64, 8.98, 37.64], [1.37, 3.38, 37.34], [-3.95, 8.57, 36.28], [1.07, 2.97, 35.98], [-0.46, 2.92, 35.65], [-6.46, 7.16, 35.64], [3.1, 5.8, 35.46], [1.64, 3.79, 34.77], [-5.46, 6.44, 34.66], [2.52, 5.03, 34.39], [-6.34, 5.2, 34.28], [-4.88, 7.22, 33.6], [-2.48, 8.56, 33.42], [-4.46, 9.98, 33.39], [-2.92, 10.03, 33.09], [-0.05, 1.53, 32.69], [-6.59, 4.8, 31.72], [0.35, 2.0, 31.38], [-0.04, 3.49, 31.02], [-6.09, 7.7, 31.18], [2.31, 4.88, 30.75], [-0.15, 1.22, 30.08], [-5.0, 7.07, 30.23], [2.94, 5.64, 29.7], [-4.13, 8.38, 29.99], [-5.47, 6.35, 29.07], [-2.06, 9.23, 28.93], [-4.14, 10.48, 28.67], [-3.59, 8.98, 28.64], [-3.87, 8.2, 27.46], [-2.58, 6.27, 46.41], [-2.96, 5.72, 45.13], [-4.52, 5.62, 44.86], [-2.51, 4.22, 44.87], [-1.02, 8.45, 44.62], [-2.44, 6.44, 43.82], [-1.54, 3.48, 43.87], [-1.55, 7.7, 43.5], [-2.42, 2.25, 43.46], [-0.97, 4.29, 42.81], [1.48, 5.64, 42.5], [-0.51, 7.04, 42.5], [1.03, 7.11, 42.21], [-3.95, 4.33, 41.91], [-2.64, 1.93, 40.87], [-3.63, 4.75, 40.55], [-4.07, 6.21, 40.2], [-2.1, 4.79, 40.23], [-1.67, 7.55, 40.02], [-4.21, 3.93, 39.34], [-1.1, 4.11, 39.23], [-1.1, 8.34, 38.96], [-0.22, 5.34, 38.84], [-1.66, 3.33, 38.15], [1.88, 6.2, 37.96], [-0.09, 7.62, 37.99], [0.35, 6.16, 37.64], [-2.62, 6.21, 37.34], [0.05, 5.75, 36.28], [-2.92, 5.79, 35.98], [-4.45, 5.74, 35.65], [-2.47, 4.34, 35.64], [-0.9, 8.62, 35.46], [-2.35, 6.61, 34.77], [-1.47, 3.61, 34.66], [-1.47, 7.85, 34.39], [-2.35, 2.38, 34.28], [-0.89, 4.39, 33.6], [1.51, 5.74, 33.42], [-0.47, 7.16, 33.39], [1.07, 7.21, 33.08], [-3.84, 4.38, 32.83], [-2.64, 1.98, 31.71], [-3.54, 4.86, 31.5], [-4.02, 6.33, 31.21], [-2.01, 4.94, 31.11], [-1.56, 7.62, 30.87], [-4.12, 4.08, 30.26], [-1.06, 4.24, 30.08], [-1.02, 8.52, 29.88], [-0.17, 5.48, 29.61], [-1.63, 3.49, 28.99], [1.94, 6.33, 28.64], [-0.07, 7.82, 28.79], [0.39, 6.38, 28.46], [-0.02, 6.06, 27.09]], "relaxed_positions_A": [[-1.99, 8.06, 7.99], [-3.99, 6.95, 7.35], [-3.99, 5.66, 9.43], [-5.98, 4.24, 9.52], [-1.99, 8.46, 11.51], [-3.99, 7.04, 11.48], [-3.99, 5.64, 13.48], [-5.99, 4.23, 13.48], [-2.0, 8.47, 15.47], [-3.99, 7.06, 15.47], [-3.99, 5.64, 17.47], [-5.99, 4.23, 17.47], [-2.0, 8.47, 19.47], [-3.99, 7.06, 19.47], [-3.98, 5.65, 21.44], [-5.98, 4.23, 21.46], [-1.96, 8.48, 23.48], [-3.97, 7.11, 23.41], [-3.95, 5.33, 24.95], [-5.96, 4.24, 25.5], [-5.98, 8.06, 7.99], [0.01, 1.3, 7.35], [0.0, 0.01, 9.43], [2.0, 4.24, 9.52], [-5.99, 8.46, 11.51], [0.0, 1.4, 11.48], [0.0, 0.0, 13.48], [2.0, 4.23, 13.48], [-5.99, 8.47, 15.47], [0.0, 1.41, 15.47], [-7.98, 5.64, 17.47], [2.0, 4.23, 17.47], [-5.99, 8.47, 19.47], [0.0, 1.41, 19.47], [-3.99, 11.28, 21.44], [1.98, 4.23, 21.47], [1.98, 2.83, 23.48], [-0.03, 1.44, 23.42], [-4.02, 10.92, 24.93], [1.99, 4.11, 25.54], [-1.99, 2.41, 7.99], [0.01, 6.95, 7.35], [0.0, 5.66, 9.43], [-1.99, 4.24, 9.52], [-1.99, 2.81, 11.51], [0.0, 7.04, 11.48], [0.0, 5.64, 13.48], [-2.0, 4.23, 13.48], [-2.0, 2.82, 15.47], [0.0, 7.06, 15.47], [0.0, 5.64, 17.47], [-2.0, 4.23, 17.47], [-2.0, 2.82, 19.47], [0.0, 7.06, 19.47], [-0.02, 5.65, 21.49], [-2.01, 4.22, 21.47], [-2.06, 2.82, 23.49], [-0.02, 7.01, 23.53], [-0.04, 5.45, 25.47], [-2.05, 4.08, 25.56], [1.43, 3.46, 46.4], [1.05, 2.91, 45.12], [-0.51, 2.81, 44.85], [-6.48, 7.05, 44.86], [2.99, 5.64, 44.61], [1.57, 3.63, 43.8], [-5.51, 6.32, 43.86], [2.46, 4.89, 43.49], [-6.4, 5.08, 43.45], [-4.95, 7.12, 42.8], [-2.5, 8.48, 42.49], [-4.49, 9.88, 42.49], [-2.95, 9.95, 42.2], [0.06, 1.52, 41.89], [-6.62, 4.77, 40.86], [0.37, 1.94, 40.54], [-0.07, 3.41, 40.18], [-6.07, 7.63, 40.22], [2.33, 4.75, 40.01], [-0.2, 1.12, 39.33], [-5.07, 6.94, 39.22], [2.91, 5.53, 38.95], [-4.2, 8.18, 38.83], [-5.64, 6.17, 38.14], [-2.09, 9.04, 37.95], [-4.07, 10.45, 37.98], [-3.62, 9.0, 37.63], [1.39, 3.4, 37.33], [-3.93, 8.59, 36.27], [1.09, 2.98, 35.97], [-0.44, 2.94, 35.64], [-6.45, 7.17, 35.63], [3.11, 5.82, 35.45], [1.66, 3.8, 34.76], [-5.44, 6.45, 34.65], [2.54, 5.04, 34.38], [-6.33, 5.22, 34.27], [-4.87, 7.23, 33.59], [-2.47, 8.58, 33.41], [-4.44, 9.99, 33.38], [-2.91, 10.04, 33.06], [-0.03, 1.55, 32.66], [-6.57, 4.82, 31.71], [0.36, 2.0, 31.33], [-0.03, 3.49, 30.99], [-6.07, 7.69, 31.16], [2.33, 4.9, 30.73], [-0.14, 1.21, 30.05], [-4.98, 7.08, 30.2], [2.94, 5.63, 29.64], [-4.13, 8.38, 29.97], [-5.47, 6.32, 29.07], [-2.05, 9.22, 28.94], [-4.12, 10.47, 28.65], [-3.57, 8.97, 28.59], [-3.85, 8.13, 27.45], [-2.56, 6.28, 46.4], [-2.94, 5.73, 45.12], [-4.5, 5.64, 44.85], [-2.49, 4.23, 44.86], [-1.01, 8.46, 44.61], [-2.43, 6.46, 43.8], [-1.52, 3.5, 43.86], [-1.53, 7.72, 43.49], [-2.41, 2.26, 43.45], [-0.96, 4.3, 42.8], [1.49, 5.65, 42.49], [-0.5, 7.06, 42.49], [1.04, 7.13, 42.2], [-3.93, 4.35, 41.89], [-2.63, 1.95, 40.86], [-3.62, 4.76, 40.54], [-4.06, 6.23, 40.18], [-2.08, 4.81, 40.22], [-1.66, 7.57, 40.01], [-4.2, 3.95, 39.33], [-1.08, 4.12, 39.22], [-1.08, 8.35, 38.95], [-0.21, 5.36, 38.83], [-1.65, 3.35, 38.14], [1.9, 6.21, 37.95], [-0.07, 7.63, 37.98], [0.37, 6.17, 37.63], [-2.6, 6.22, 37.33], [0.06, 5.76, 36.27], [-2.9, 5.81, 35.97], [-4.44, 5.76, 35.64], [-2.45, 4.35, 35.63], [-0.88, 8.64, 35.45], [-2.33, 6.62, 34.76], [-1.45, 3.63, 34.65], [-1.45, 7.86, 34.38], [-2.33, 2.39, 34.27], [-0.88, 4.41, 33.59], [1.52, 5.76, 33.41], [-0.45, 7.17, 33.38], [1.08, 7.22, 33.06], [-3.8, 4.41, 32.82], [-2.62, 2.0, 31.7], [-3.52, 4.87, 31.46], [-4.0, 6.34, 31.2], [-1.99, 4.95, 31.07], [-1.54, 7.64, 30.89], [-4.11, 4.08, 30.25], [-1.04, 4.23, 30.03], [-1.01, 8.5, 29.86], [-0.17, 5.46, 29.55], [-1.65, 3.44, 28.99], [1.94, 6.31, 28.61], [-0.04, 7.81, 28.82], [0.39, 6.38, 28.39], [-0.04, 6.12, 27.03]], "largest_force_eV_per_A": 0.033}, "run_times": ["structure search with the learned potential PET-MAD and D3 (172 atoms): 768 s on 16 vCPUs (AMD EPYC).", "r²SCAN+rVV10 potentials and edges of a bulk crystal in our DFT code, 2 runs (2 to 28 atoms): 4 to 7 s each on 16 vCPUs (AMD EPYC).", "HSE06 band edges of a bulk crystal in our DFT code (2 atoms): 6 s on 16 vCPUs (Intel Xeon).", "HSE06 band edges of a bulk crystal in our DFT code (28 atoms): 6 s on 60 vCPUs (AMD EPYC).", "r²SCAN+rVV10 relaxation of a slab in our DFT code, 3 runs (60 to 172 atoms): 24 to 443 s each on 16 vCPUs (AMD EPYC, Intel Xeon).", "r²SCAN+rVV10 single point of a slab in our DFT code, 3 runs (60 to 172 atoms): 45 to 194 s each on 16 vCPUs (AMD EPYC, Intel Xeon)."]}